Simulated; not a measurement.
{"formula": "Fr2SiTe3", "space_group": "C2/m", "property": "electric field gradients and quadrupole couplings", "method": {"name": "r²SCAN+rVV10", "program": "dft", "known_error": "In our tests on 74 crystals, 83 quadrupole couplings of various elements lay typically 10% from the measured ones, and within 25% four times in five, though small ones can be far off."}, "notes": ["The gradients are for atoms at rest. Vzz is the tensor's principal value of largest size. A site's number counts its element's sites in the structure's order.", "Spin–orbit coupling is left out, which can move the gradients at and beside Te. In our tests it moved some heavy elements' by next to nothing, and Bi's in Bi₂Se₃ by over half.", "We haven't compared a gradient at Fr1 and Fr2 with measurement, so the known error doesn't cover it.", "The remaining notes are on the crystal's structure and ground state.", "Nearly all the compounds of Fr from which the hull is built are copies of like elements' compounds, so a missing competing phase is likelier than usual.", "The gap in r²SCAN+rVV10 is typically 20 to 30% too narrow, by our tests."], "structure": {"cell": {"a": 14.841, "b": 7.911, "c": 10.896, "beta": 122.09}, "sites": [["Fr", "4i", 0.0895, 0, 0.3627], ["Fr", "4i", 0.2955, 0, 0.173], ["Si", "4i", 0.3875, 0, 0.8188], ["Te", "4g", 0, 0.2618, 0], ["Te", "4i", 0.2055, 0, 0.7705], ["Te", "4i", 0.3997, 0, 0.6022]], "relaxed_in": "r²SCAN+rVV10", "starting_structure": "a guess, made by putting other elements into another crystal's structure, with its cell estimated from like compounds, by learned potentials and a fit to DFT's volumes"}, "values": {"sites": {"Fr1": {"Vzz_1e21_V_per_m2": 16.8, "asymmetry": 0.11, "Vzz_axis": "at 44° to its shortest bond (to Te)"}, "Fr2": {"Vzz_1e21_V_per_m2": 14.1, "asymmetry": 0.16, "Vzz_axis": "at 51° to its shortest bond (to Te)"}, "Si": {"Vzz_1e21_V_per_m2": -2.63, "asymmetry": 0.78}, "Te1": {"Vzz_1e21_V_per_m2": -49.2, "asymmetry": 0.59}, "Te2": {"Vzz_1e21_V_per_m2": 52.9, "asymmetry": 0.15}, "Te3": {"Vzz_1e21_V_per_m2": 55.3, "asymmetry": 0.12}}}, "ground_state": {"method": "r²SCAN+rVV10", "program": "dft", "energy_above_hull_meV_per_atom": 0, "magnetic_order": "none"}, "run_times": {"this_property": ["r²SCAN+rVV10 single point with electric field gradients (12 atoms, 72 k-points): 24 s on 16 vCPUs (Intel Xeon)."]}}